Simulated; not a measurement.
{"material": "amorphous As₄₂Ga₈Se₃₉.₅Te₁₀.₅", "family": "chalcogenide glasses", "design": {"Ge": 0, "As": 42, "Sb": 0, "Si": 0, "Ga": 8, "chalcogens": {"Se": 79, "Te": 21}}, "nominal_atomic_percent": {"As": 42, "Ga": 8, "Se": 39.5, "Te": 10.5}, "method": "One small cell of this glass, which a learned potential quenched from the melt. r²SCAN-D3 in the DFT code relaxed the atoms without spin, in a cell whose volume the potential had set, and HSE06 was run on the result. A gap lies between a cell's highest filled and lowest empty levels at Γ. The gap without tail states leaves about four orbitals per hundred atoms out of each band. The formation energy is from the elements' crystals, with no correction. The quench is many orders of magnitude faster than any real melt's, and the glass has no hydrogen or pores, so a deposited film may be denser or lighter. This composition may crystallise or unmix when it is really melted. In tests r²SCAN-D3 lowered the potential's resting cells by 20 to 75 meV/atom, so the potential's structures are approximate.", "check_against_measurements": "None of these values has been checked against measurements.", "atoms_in_the_cell": {"As": 33, "Ga": 7, "Se": 31, "Te": 8}, "shows_crystalline_order": false, "formation_energy_ev_per_atom": -0.092, "r2scan_gap_ev": 0.757, "r2scan_gap_without_tail_states_ev": 1.343, "hse06_gap_ev": 1.104, "hse06_gap_without_tail_states_ev": 1.763, "relaxation": {"converged": true, "steps": 18, "energy_change_ev": -1.745, "largest_force_left_ev_per_angstrom": 0.035}, "structure_from_the_learned_potential": {"cubic_cell_side_angstrom": 13.26, "positions_angstrom": {"As": [[5.376, 2.856, 7.306], [2.255, 11.106, 11.912], [1.934, 8.728, 11.352], [2.119, 5.68, 10.173], [12.467, 12.534, 7.516], [3.423, 0.784, 2.175], [1.861, 8.309, 4.994], [8.252, 12.425, 0.763], [5.013, 5.033, 13.018], [11.873, 8.777, 3.712], [6.737, 12.367, 6.584], [7.729, 7.336, 11.648], [0.607, 5.004, 4.197], [3.164, 10.783, 0.959], [6.584, 2.857, 2.328], [10.071, 11.416, 2.122], [4.469, 11.785, 7.61], [4.464, 9.626, 8.882], [8.718, 9.495, 2.948], [0.613, 13.178, 9.508], [0.99, 0.948, 7.243], [1.994, 9.243, 8.916], [9.118, 9.496, 5.424], [2.546, 3.429, 9.16], [12.713, 8.251, 11.579], [1.73, 12.235, 2.42], [4.574, 10.993, 10.986], [6.714, 10.087, 5.625], [2.983, 4.215, 0.967], [2.705, 11.899, 5.665], [9.529, 13.107, 3.837], [9.908, 10.458, 11.404], [9.7, 0.599, 8.9]], "Ga": [[10.376, 5.967, 5.706], [13.014, 1.789, 2.279], [13.074, 5.497, 1.844], [10.065, 7.062, 9.508], [0.173, 3.16, 11.965], [8.635, 3.706, 7.906], [11.29, 2.453, 5.639]], "Se": [[1.682, 6.142, 0.463], [10.593, 5.148, 8.032], [6.833, 4.645, 6.68], [6.145, 2.914, 13.22], [9.825, 6.189, 11.746], [10.531, 4.15, 4.18], [1.495, 2.852, 3.548], [4.757, 12.579, 0.764], [12.04, 10.332, 12.598], [8.356, 7.227, 5.479], [0.851, 8.951, 2.899], [0.257, 10.736, 6.389], [12.933, 2.942, 7.287], [12.395, 1.242, 10.807], [11.889, 8.632, 9.351], [2.727, 6.176, 4.226], [9.569, 12.752, 12.063], [12.252, 7.455, 5.698], [2.457, 2.653, 12.478], [3.682, 9.894, 4.72], [2.011, 6.954, 8.099], [13.087, 5.094, 10.55], [7.702, 4.986, 2.492], [11.867, 0.559, 4.162], [7.852, 7.979, 9.345], [8.236, 9.448, 12.85], [3.235, 3.897, 6.891], [6.628, 10.613, 3.26], [12.03, 3.47, 0.793], [9.207, 1.591, 6.673], [0.243, 13.183, 0.858]], "Te": [[8.223, 11.654, 8.635], [5.78, 6.486, 1.837], [8.261, 2.448, 10.139], [5.1, 3.529, 9.852], [4.4, 0.031, 9.745], [4.478, 0.465, 4.561], [8.904, 1.56, 1.861], [11.019, 7.133, 1.86]]}}, "structure_relaxed_by_dft": {"cubic_cell_side_angstrom": 13.26, "positions_angstrom": {"As": [[5.424, 2.753, 7.326], [2.127, 10.896, 11.963], [1.7, 8.494, 11.53], [2.024, 5.618, 10.219], [12.577, 12.095, 8.576], [3.585, 0.682, 2.061], [1.767, 8.452, 4.899], [8.246, 12.453, 0.696], [5.146, 4.87, 13.062], [11.831, 8.797, 3.38], [6.613, 12.262, 6.708], [7.464, 7.7, 11.284], [0.536, 5.035, 4.302], [3.131, 10.659, 0.994], [6.9, 3.166, 2.549], [10.146, 11.458, 1.981], [4.414, 11.895, 7.828], [4.372, 9.609, 8.833], [8.674, 9.648, 2.836], [0.929, 0.211, 9.847], [0.626, 0.666, 7.407], [1.959, 8.976, 9.065], [9.176, 9.613, 5.274], [2.572, 3.328, 9.303], [12.399, 8.277, 11.608], [1.787, 12.238, 2.422], [4.504, 10.561, 11.142], [6.74, 10.064, 5.545], [3.03, 4.115, 0.809], [2.873, 12.071, 5.619], [9.621, 13.067, 3.787], [9.968, 10.823, 11.161], [9.631, 0.741, 8.646]], "Ga": [[10.349, 6.078, 5.514], [13.181, 1.858, 2.238], [13.242, 5.574, 1.912], [9.888, 7.032, 9.332], [0.088, 3.203, 11.96], [8.504, 3.878, 7.769], [11.25, 2.406, 5.671]], "Se": [[1.942, 6.223, 0.601], [10.512, 5.227, 7.795], [6.583, 4.775, 6.704], [6.235, 2.758, 0.241], [9.272, 6.156, 11.487], [10.685, 4.137, 4.141], [1.451, 2.752, 3.809], [4.738, 12.453, 0.549], [12.048, 10.558, 12.365], [8.351, 7.353, 5.346], [0.871, 8.911, 2.668], [0.848, 10.564, 7.508], [12.626, 2.671, 7.577], [12.356, 1.256, 10.964], [11.735, 8.546, 9.285], [2.737, 6.313, 4.52], [9.555, 13.065, 12.047], [12.279, 7.504, 5.394], [2.432, 2.724, 12.185], [3.692, 10.021, 4.678], [1.933, 6.775, 8.104], [12.958, 5.136, 10.597], [8.067, 5.223, 2.204], [11.889, 0.572, 4.177], [7.754, 8.11, 8.954], [8.207, 9.798, 12.454], [3.131, 3.253, 6.894], [6.633, 10.912, 3.284], [12.166, 3.558, 0.835], [8.99, 1.746, 6.512], [0.371, 0.017, 0.803]], "Te": [[8.312, 11.678, 8.555], [5.669, 6.031, 2.136], [8.422, 2.619, 10.054], [5.103, 3.25, 9.928], [4.693, 13.04, 10.228], [4.649, 0.407, 4.484], [9.024, 1.541, 1.875], [11.18, 7.149, 1.51]]}}, "run_times": ["a learned potential's quench at 0.5 K/ps in LAMMPS, 4 melts to a run, 4 runs (400 atoms): 4,724 to 5,536 s each on 4 vCPUs (AMD EPYC, Intel Xeon).", "a learned potential's quench of 6 small cells in LAMMPS (81 atoms): 201 s on 4 vCPUs (Intel Xeon).", "r²SCAN-D3 relaxation, 6 runs (79 to 81 atoms): 133 to 401 s each on 16 vCPUs (AMD EPYC, Intel Xeon).", "r²SCAN-D3 single point, 6 runs (79 to 81 atoms): 10 to 28 s each on 16 vCPUs (AMD EPYC, Intel Xeon).", "HSE06 single point, 6 runs (79 to 81 atoms): 30 to 56 s each on 16 vCPUs (AMD EPYC, Intel Xeon)."]}